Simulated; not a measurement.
{"formula": "GdAt2Cl", "space_group": "C2/m", "property": "magnetic ground state among collinear orders", "method": {"name": "r²SCAN+rVV10", "program": "dft", "known_error": "On compounds whose moments are Gd's in our tests, it told rightly whether a magnet has a net moment or is an antiferromagnet in 74 of 88, and gave a net moment to 14 of the 68 antiferromagnets."}, "notes": ["The moments are spins alone, and a site's is that within a sphere whose radius is about 0.4 of its atom's shortest bond.", "The values with spin–orbit coupling rest on a further run, with no atom moved and the spins started along c. All the others leave it out.", "Nearly all the compounds of At from which the hull is built are copies of like elements' compounds, so a missing competing phase is likelier than usual.", "Spin–orbit coupling, left out unless a result names it, is strong in At. In our r²SCAN tests it raised four astatides' formation energies by 0.2 eV per At atom, lowered KAtF₄'s by as much, and narrowed the astatides' gaps by up to 0.9 eV.", "The gap in r²SCAN+rVV10 is typically 20 to 30% too narrow, by our tests.", "With spin–orbit coupling a gap in r²SCAN+rVV10 is usually too narrow, so it needn't be nearer the real one than the gap without."], "caution": "Some of these results are doubtful; see the notes after them.", "structure": {"cell": {"a": 7.669, "b": 12.645, "c": 7.481, "beta": 108.51}, "sites": [["Gd", "4g", 0, 0.1597, 0], ["At", "8j", 0.2509, 0.1664, 0.7406], ["Cl", "4i", 0.1895, 0, 0.209]], "relaxed_in": "r²SCAN+rVV10", "starting_structure": "a guess, made by putting other elements into another crystal's structure, with its cell estimated from like compounds, by learned potentials and a fit to DFT's volumes"}, "values": {"magnetic_order": "antiferromagnetic", "kind_of_order_is_decided_in_this_method": true, "net_moment_μB_per_formula_unit": 0.0, "site_moments_μB": {"Gd": [6.96, -6.96]}, "with_spin_orbit": {"sizes_of_spin_moments_μB": {"Gd": 6.93}}, "without_it_on_the_same_k_points": {"sizes_of_spin_moments_μB": {"Gd": 6.96}}, "list_of_orders": [{"order": "spins opposed in all of the Gd–Gd pairs at 4.04 Å, all at 4.46 Å and all at 7.49 Å", "energy_meV_per_magnetic_atom": -1.4}, {"order": "the ground state's order (spins opposed in all of the Gd–Gd pairs at 4.04 Å, all at 4.46 Å and none at 7.49 Å)", "energy_meV_per_magnetic_atom": -1.4}, {"order": "spins opposed in all of the Gd–Gd pairs at 4.04 Å, half at 4.46 Å and none at 7.49 Å", "energy_meV_per_magnetic_atom": -1.1}, {"order": "spins opposed in all of the Gd–Gd pairs at 4.04 Å, half at 4.46 Å and all at 7.49 Å", "energy_meV_per_magnetic_atom": -1.1}, {"order": "parallel spins", "energy_meV_per_magnetic_atom": 0}]}, "ground_state": {"method": "r²SCAN+rVV10", "program": "dft", "energy_above_hull_meV_per_atom": 45}, "notes_on_the_results": {"notes": ["By their coarse meshes of k-points, the list's energies can be several meV off.", "Spins are opposed in all of the Gd–Gd pairs at 4.04 Å and in all at 4.46 Å. The spins form alternating (010) layers, 2.3 to 4.0 Å apart.", "This is the lowest state found from 12 collinear starts. The list's distances and energies, per Gd, are from rougher runs with fewer k-points, on the structure relaxed from parallel spins. With the two compared states relaxed and with the full k-points, this state lies 1.4 meV per Gd below parallel spins. The list leaves out further states, from −0.9 up."]}}